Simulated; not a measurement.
{"formula": "RaCuS3", "space_group": "P2_1", "property": "Bader charges", "method": {"name": "r²SCAN+rVV10, with Bader's analysis of the density", "program": "our DFT code", "known_error": "In our tests on over 100 crystals, our DFT code's and VASP's mean charges of an element differed by 0.01 e in the median, and by about 0.3 e at most, in perchlorates, where our DFT code's match a calculation with all the electrons."}, "notes": ["Sites are numbered by element in the order of the structure's list, and are given only where an element's atoms differ by 0.05 e or more.", "A Bader charge is not an oxidation state: in a salt it's usually smaller, and in an alloy it also counts how the atoms share the space.", "Our own script averages the atoms' charges, and gives any maximum of the density on a bond between two like atoms of a non-metal or metalloid to those atoms.", "Electrons between the atoms, as in an electride, count as an atom's unless the density has a maximum there.", "The values leave out spin–orbit coupling.", "The remaining notes are on the crystal's structure and ground state.", "Nearly all the compounds of Ra from which the hull is built are copies of like elements' compounds, so a missing competing phase is likelier than usual."], "caution": "The crystal's structure or ground state is in some doubt; see the notes after the results.", "structure": {"cell": {"a": 4.977, "b": 6.489, "c": 7.987, "beta": 101.14}, "sites": [["Ra", "2a", 0.2468, 0, 0.2594], ["Cu", "2a", 0.4605, 0.0021, 0.8476], ["S", "2a", 0.1025, 0.8981, 0.6475], ["S", "2a", 0.2938, 0.5055, 0.3702], ["S", "2a", 0.3119, 0.2994, 0.944]], "relaxed_in": "r²SCAN+rVV10", "starting_structure": "a guess, made by putting other elements into another crystal's structure, with its cell estimated from like compounds, by learned potentials and a fit to DFT's volumes"}, "values": {"mean_charges_e": {"Ra": 1.54, "Cu": 0.57, "S": -0.7}, "charges_of_unlike_sites_e": {"S1": -0.51, "S2": -0.56, "S3": -1.04}, "mean_basin_volumes_Å3": {"Ra": 30.3, "Cu": 13.9, "S": 27.5}}, "ground_state": {"method": "r²SCAN+rVV10", "program": "our DFT code", "energy_above_hull_meV_per_atom": 77, "magnetic_order": "none"}, "notes_on_the_results": {"notes": ["The remaining notes are on the crystal's structure and ground state.", "Started from a learned potential's guess instead, DFT relaxes the crystal into another form, with space group P2_1 and 23.50 Å³ per atom, which is 3 meV per atom lower."]}, "run_times": {"this_property": ["Our DFT code, r²SCAN+rVV10 single point with Bader charges (10 atoms, 352 k-points): 63 s on 16 vCPUs (Intel Xeon)."]}}